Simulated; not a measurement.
{"subject": "a clean grain boundary", "material": "MoP (WC type)", "boundary": "(31-42) twin boundary", "method": "Plane-wave PAW DFT in our DFT code, at 0 K, without vibrations or spin–orbit coupling. The cell is a periodic bicrystal of 68 atoms, with two equivalent boundaries about 12 Å apart. r²SCAN relaxed its atoms (to 0.01 eV/Å, from a shaken start in place of the program's test for saddles) and its third vector, with the other two held at r²SCAN's bulk lattice. The boundary's energy is the bicrystal's excess over the perfect crystal, on the same k-points in the plane. The work of separation is the energy to part one boundary into two faces in the same repeat, so it has no plastic work and no larger reconstruction. The faces are as the cut leaves them, and may keep part of the boundary. r²SCAN relaxed the faces on a coarser mesh, and their energy is on the bicrystal's. The values in PBEsol and RPBE are single points on r²SCAN's structures, scaled evenly to each method's own bulk volume. The bicrystal's mesh has 84 k-points, a Gaussian smearing of 0.15 eV is extrapolated to none, and the smooth cutoff's middle is 450 eV in r²SCAN, 450 eV in PBEsol and 450 eV in RPBE. The search for lower electronic states was on for these energies.", "search": "Potentials only proposed the structures. 431 trials, many with annealing, varied the grains' slide and the boundary's number of atoms, in repeats of up to 2 coincidence cells, at the crystal's own composition. Most ran on the learned potential NEP89, and the learned potential PET-MAD ranked the best. The first two searches, which were independent, ended on the same energy. r²SCAN relaxed 5 candidates, and this is the lowest that ended soundly, or the simplest within 0.003 J/m² plus 0.7% of it. The cut is the weakest that the potential found among 55 flat and wavy ones, with the two weakest compared in r²SCAN.", "lab_check": "Our energies of conducting compounds' boundaries have no lab check, as we found no usable measurement.", "our_tests": "These are of samples from all our crystals. Of 62 boundaries searched again, about three times as long and from other seeds, 4 fell by 3 to 5% in energy and no other by over 1%. In 30, grains 1.7 times as thick changed the energy by 1.3% on average (at most 6.5%), and the excess volume by 0.03 Å (10% of its mean). Relaxing 13 again, with no symmetry and the program's own tolerances and test for saddles, left 12 within 0.5%, while one grain of the other transformed. On six, VASP's r²SCAN was within 3% of our DFT code's in the work of separation, and in the energy within 4%, or 0.003 J/m² for a twin of 0.02.", "doubts": ["Its work of separation is an upper bound, as a larger repeat or a further search may find a weaker cut."], "geometry": {"relation": "The upper grain is the lower one turned by 180° about the boundary's normal.", "disorientation_deg": 58, "lower_grain's_directions": {"x": "[1-10-1]"}, "r²SCAN_lattice_constants_A": [3.235, 3.235, 3.181], "in_series": ["twins by 180° about the boundary's normal"]}, "boundary_energy_J_m2": {"r²SCAN": 1.9, "PBEsol": 1.932, "RPBE": 1.719}, "work_of_separation_J_m2": {"r²SCAN": 2.82, "PBEsol": 3.18, "RPBE": 2.28}, "agreement": "The methods agree on the sign of the boundary's energy, and span 11% of r²SCAN's value. The methods agree on the sign of the work of separation, and span 32% of r²SCAN's value.", "r²SCAN_plain_faces": {"about": "r²SCAN relaxed the perfect crystal's slab, 14 Å thick or more and in its smallest repeat, at the flat cut on this plane that the potential found weakest. Where the grains' planes differ, it's the mean of their two slabs. The work to those faces is the work of that cleaving less the boundary's energy.", "work_of_cleaving_the_perfect_crystal_J_m2": 4.72, "work_of_separation_to_those_faces_J_m2": 2.82}, "r²SCAN_form": {"about": "A bond joins unlike atoms within 3.07 Å, so any between like atoms go uncounted. An atom is disturbed if its nearest shells, of twelve or more atoms, lie, as a root mean square, over a tenth of the shortest bond from their places in either grain. A hole's radius is the distance from its middle to the nearest nucleus. Counts are for one boundary.", "excess_volume_A3_per_A2": 0.28, "repeat_in_coincidence_cells": 1, "repeat's_area_A2": 41.3, "the_boundary's_plane_is": "no mirror or glide plane", "disturbed_atoms_per_nm2": 36.3, "net_bonds_missing_per_nm2": 9.7, "bonds_cut_in_separation_per_nm2": 14.5, "shortest_distances_A": {"bicrystal": {"Mo–Mo": 2.65, "Mo–P": 2.34, "P–P": 2.18}, "bulk": {"Mo–Mo": 3.18, "Mo–P": 2.45, "P–P": 3.18}}, "roomiest_hole's_radius_A": {"bicrystal": 2.31, "bulk": 2.03}}, "r²SCAN_sites": {"about": "The 12 most disturbed of the boundary's unlike sites, and then the bulk's.", "columns": ["element", "height_over_the_boundary_A", "in_each_repeat", "bonds", "shortest_bond_A", "mean_bond_A", "voronoi_volume_A3", "bader_charge_e"], "rows": [["P", 0.16, 1, 5, 2.4, 2.5, 16.2, -0.77], ["Mo", -0.62, 1, 4, 2.36, 2.42, 15.8, 0.68], ["Mo", 0.48, 1, 6, 2.39, 2.55, 15.4, 0.78], ["P", -0.78, 1, 5, 2.34, 2.51, 14.6, -0.62], ["P", 0.98, 1, 4, 2.34, 2.42, 15.4, -0.61], ["Mo", 1.34, 1, 5, 2.34, 2.4, 14.6, 0.73], ["Mo", -1.21, 1, 5, 2.34, 2.42, 16.0, 0.77], ["P", 1.62, 1, 6, 2.41, 2.46, 15.2, -0.83], ["Mo", 1.81, 1, 6, 2.39, 2.52, 15.7, 0.77], ["P", -1.45, 1, 6, 2.38, 2.49, 14.7, -0.76], ["P", -1.94, 1, 6, 2.39, 2.52, 16.1, -0.83], ["Mo", -1.98, 1, 6, 2.4, 2.45, 14.3, 0.81], ["Mo", "bulk", null, 6, 2.45, 2.45, 14.4, 0.81], ["P", "bulk", null, 6, 2.45, 2.45, 14.4, -0.81]]}, "r²SCAN_other_forms": [{"repeat_in_coincidence_cells": 1, "boundary_energy_J_m2": 1.964, "excess_volume_A3_per_A2": 0.48}, {"repeat_in_coincidence_cells": 2, "boundary_energy_J_m2": 1.976, "excess_volume_A3_per_A2": 0.3}], "r²SCAN_structure": {"about": "The relaxed bicrystal, in Cartesian Å. One boundary lies at z = 12.14, and the other at about 0.", "cell": [[6.444, 0.0, 0.0], [3.141, 6.41, 0.0], [0.0, 0.0, 24.29]], "atoms": ["P 4.12 2.03 0.16", "Mo 1.62 1.39 0.48", "P 7.94 3.73 0.98", "Mo 5.64 3.45 1.34", "P 5.59 5.85 1.62", "Mo 3.15 5.42 1.81", "P 6.44 1.35 2.32", "Mo 4.03 1.03 2.57", "P 3.96 3.45 3.07", "Mo 1.59 2.99 3.27", "P 7.99 5.44 3.70", "Mo 5.58 5.04 3.96", "P 2.44 1.02 4.43", "Mo 6.48 0.60 4.65", "P 6.42 3.02 5.12", "Mo 4.02 2.64 5.37", "P 4.01 5.04 5.85", "Mo 8.02 4.64 6.03", "P 4.87 0.64 6.51", "Mo 2.45 0.26 6.77", "P 2.42 2.69 7.23", "Mo 6.46 2.26 7.44", "P 6.43 4.67 7.88", "Mo 4.02 4.28 8.17", "P 0.85 0.26 8.63", "Mo 8.04 6.26 8.83", "P 4.83 2.27 9.28", "Mo 2.45 1.85 9.52", "Mo 6.49 3.86 10.16", "P 2.42 4.26 10.21", "P 6.44 6.26 10.69", "Mo 4.03 5.86 10.94", "P 7.19 1.75 11.37", "Mo 4.86 1.44 11.52", "P 5.47 4.38 12.30", "Mo 7.97 5.02 12.62", "P 1.65 2.68 13.12", "Mo 3.95 2.96 13.49", "P 4.00 0.56 13.76", "Mo 6.43 0.99 13.96", "P 3.14 5.06 14.46", "Mo 5.55 5.38 14.71", "P 5.62 2.96 15.22", "Mo 7.99 3.42 15.42", "P 1.59 0.97 15.84", "Mo 4.01 1.37 16.11", "P 7.14 5.39 16.58", "Mo 3.11 5.81 16.79", "P 3.16 3.39 17.26", "Mo 5.57 3.77 17.52", "P 5.58 1.37 17.99", "Mo 1.56 1.77 18.17", "P 4.71 5.77 18.66", "Mo 7.13 6.15 18.91", "P 7.16 3.72 19.38", "Mo 3.13 4.15 19.58", "P 3.15 1.74 20.02", "Mo 5.57 2.13 20.32", "P 8.73 6.15 20.77", "Mo 1.54 0.15 20.98", "P 4.75 4.14 21.43", "Mo 7.14 4.56 21.66", "Mo 3.09 2.55 22.31", "P 7.16 2.15 22.35", "P 3.14 0.15 22.84", "Mo 5.55 0.55 23.08", "P 2.40 4.66 23.51", "Mo 4.73 4.97 23.67"]}, "notes_on_the_results": {"doubts": ["In r²SCAN and RPBE the cleaved cell is spin-polarised."]}, "run_times": ["search for the boundary's low forms, on the learned potential NEP89 (in LAMMPS) and the learned potential PET-MAD, 2 runs: 283 to 437 s each on 16 vCPUs (AMD EPYC).", "r²SCAN relaxation of the bulk, in our DFT code (2 atoms): 25 s on 16 vCPUs (AMD EPYC).", "r²SCAN relaxation of one form of the boundary, with single points of it and of the perfect crystal, in our DFT code, 3 runs (68 atoms): 236 to 1,034 s each on 16 vCPUs (AMD EPYC, Intel Xeon).", "r²SCAN relaxation of one form of the boundary, with single points of it and of the perfect crystal, in our DFT code, 2 runs (140 atoms): 451 to 933 s each on 32 vCPUs (Intel Xeon).", "r²SCAN single points of the bicrystal and the perfect crystal, in our DFT code, 3 runs (68 to 140 atoms): 34 to 69 s each on one H100.", "search for the weakest cut, on the learned potential PET-MAD (68 atoms): 82 s on 16 vCPUs (AMD EPYC).", "r²SCAN relaxation and single point of the cleaved cell, in our DFT code, 3 runs (42 to 68 atoms): 68 to 133 s each on one H100.", "PBEsol relaxation of the bulk, in our DFT code (2 atoms): 21 s on 16 vCPUs (AMD EPYC).", "PBEsol single points of the bicrystal and the perfect crystal, in our DFT code (68 atoms): 31 s on one H100.", "PBEsol single point of the cleaved cell, in our DFT code (68 atoms): 25 s on one H100.", "RPBE relaxation of the bulk, in our DFT code (2 atoms): 25 s on 16 vCPUs (AMD EPYC).", "RPBE single points of the bicrystal and the perfect crystal, in our DFT code (68 atoms): 26 s on one H100.", "RPBE single point of the cleaved cell, in our DFT code (68 atoms): 30 s on one H100.", "search for the perfect crystal's weakest flat cut, on the learned potential PET-MAD (42 atoms): 40 s on 8 vCPUs (AMD EPYC)."]}